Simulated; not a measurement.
{"material": "Pca2₁ PtGeSe(010) on F-43m NbRuSb(100)", "family": "junctions of semiconductors and insulators", "design": {"substrate": "NbRuSb", "film": "PtGeSe", "fit": 1}, "method": "One abrupt interface between two stoichiometric slabs in vacuum, at 0 K, with the film strained to the substrate. Indices are on the axes of each space group's standard setting. Each crystal was relaxed beforehand in r²SCAN+rVV10 in VASP. The learned potential PET-MAD ranked its faces and endings, and with D3 chose the arrangement, and but for magnetic metals and some other magnets set the film's thinning and inner displacements and each slab's far face, which DFT holds as they are. r²SCAN+rVV10 in our DFT code (PAW, 480 eV, dipole correction) relaxed up to 6 Å on each side of the interface, and the same atoms of each slab alone, for up to three pairs of endings. The values are those of the pair with the highest work of separation less the cost of its two cuts, which is the potential's less what the bare slabs gain in DFT. Band edges are those of the unstrained bulk crystals in HSE06, plus any spin–orbit shift from r²SCAN in VASP, lined up by the atoms' potentials in each slab's middle, and followed to the interface along any field there.", "check_against_measurements": {"summary": "The valence offsets were compared with published measurements on 103 pairs, whatever face was measured, and the conduction offsets on 40, many of them derived from measured gaps. They were 0.91 and 0.93 eV off (root mean square). Half of the valence offsets were within 0.38 eV, but 19 missed by over 1 eV, and the worst by 3.9 eV. Sorted afterwards, those with a face that is said to be made neutral by a partly filled plane, or with a warning of a field, did no better than predicting no change, and those with a gap of over 6 eV were about 1.2 eV off. The work and the dipole are unchecked. About a fifth of the library was added after this comparison: most of its magnets, ordered alloys and semimetals, every crystal of over 24 atoms, and those with Pr, Nd or a noble gas.", "properties": {"valence offset": {"bar": "missed, with a mean error in a change of 0.92 eV, against a bar of 0.35 and 1.76 for predicting no change", "least_change_taken_as_resolved": "0.95 eV"}, "conduction offset": {"bar": "missed, with a mean error in a change of 0.70 eV, against a bar of 0.35 and 1.42 for predicting no change", "least_change_taken_as_resolved": "0.95 eV"}}}, "known_limit": "Our DFT code often warns that a k-mesh, which is shifted off Γ, lacks the crystal's symmetry. For 107 bulk crystals with that warning, the HSE06 gaps were within 0.1 eV of VASP's. Its effect on the slabs is untested.", "warnings": ["Nothing tests how far the two crystals would react in time, or whether this interface could be grown. Other faces, endings or oxygen contents can give very different values."], "caution": "Some of these results are doubtful; see the notes after them.", "substrate": {"formula": "NbRuSb", "space_group": "F-43m", "lattice_lengths_A": [6.15, 6.15, 6.15], "face": "(100)", "cells_in_the_ending": 2, "outer_planes_before_relaxing": "Ru, Nb₂Sb₂ at 1.5 Å", "on_the_relaxed_bare_face": "each element's outermost atom lies at a depth of 0.0 Å for Ru, 1.0 Å for Sb and 1.3 Å for Nb", "hse06_gap_eV": 0.99, "r2scan_rvv10_gap_without_spin_orbit_coupling_eV": 0.56, "spin_orbit_coupling_included": true, "bare_ionisation_energy_eV": 4.56, "bare_electron_affinity_eV": 3.56}, "film": {"formula": "PtGeSe", "space_group": "Pca2_1", "lattice_lengths_A": [6.037, 6.093, 6.01], "face": "(010)", "cells_in_the_ending": 1, "outer_planes_before_relaxing": "Se₂, Pt₂ at 0.8 Å, Ge₂ at 1.5 Å, Ge₂ at 3.0 Å", "on_the_relaxed_bare_face": "each element's outermost atom lies at a depth of 0.0 Å for Se, 0.8 Å for Pt and 1.3 Å for Ge", "note": "The lattice lengths are the unstrained crystal's, and the bare levels the strained film's.", "hse06_gap_eV": 0.9, "r2scan_rvv10_gap_without_spin_orbit_coupling_eV": 0.67, "spin_orbit_coupling_included": true, "bare_ionisation_energy_eV": 5.85, "bare_electron_affinity_eV": 4.95}, "fit": "1 cell of PtGeSe(010) on 2 of NbRuSb(100), with [100] along [001], in 37.8 Å² and 96 atoms; the film is strained by +2.3% and +1.9% in the plane and −1.1% along its normal", "values": {"valence_offset_eV": -0.01, "conduction_offset_eV": -0.1, "work_of_separation_J_per_m2": 2.38, "shortest_distance_across_A": 2.6, "interface_dipole_eV": 1.29, "alignment": "between types I and II, as the two valence edges are nearly level"}, "standard_errors": {}, "definitions": {"valence_offset_eV": "The film's valence edge less the substrate's.", "conduction_offset_eV": "The film's conduction edge less the substrate's.", "work_of_separation_J_per_m2": "The energy to part the interface into two relaxed slabs, with the film still strained.", "shortest_distance_across_A": "The shortest distance between an atom of the substrate and one of the film.", "interface_dipole_eV": "How far joining raises the film's levels against the substrate's, from where a common vacuum level puts them."}, "search": ["the learned potential PET-MAD, with D3's dispersion, relaxed 32 placings, and has a work of separation of 2.33 J/m² for this one", "NbRuSb(100) is made neutral by a partly filled outer plane, and ends, before relaxing and in 2 cells of its face, in Ru, Nb₂Sb₂ at 1.5 Å", "PtGeSe ends, before relaxing and in one cell of its face, in Se₂, Pt₂ at 0.8 Å, Ge₂ at 1.5 Å, Ge₂ at 3.0 Å"], "other_endings": [], "bonding": "shortest distance across 2.60 Å (Se–Nb, the film's atom first); contacts within 1.17 times their covalent radii and 0.7 Å of both atoms' shortest: Se–Nb 5.3 per nm² at 2.60–2.68 Å, Ge–Ru 2.6 per nm² at 2.64 Å, Pt–Ru 5.3 per nm² at 2.79–2.99 Å, Se–Ru 5.3 per nm² at 2.93–3.01 Å", "structure": {"cell_A": [[4.349, 4.349, 0.0], [-4.349, 4.349, 0.0], [0.0, 0.0, 61.44]], "symbols": "Ru Nb Sb Nb Sb Ru Ru Nb Sb Nb Sb Ru Ru Nb Sb Nb Sb Ru Ru Nb Sb Nb Sb Ru Ru Nb Sb Nb Sb Ru Ru Nb Sb Nb Sb Ru Ru Nb Sb Nb Sb Ru Ru Nb Sb Nb Sb Ru Se Se Pt Pt Ge Ge Ge Ge Pt Pt Se Se Se Se Pt Pt Ge Ge Ge Ge Pt Pt Se Se Se Se Pt Pt Ge Ge Ge Ge Pt Pt Se Se Se Se Pt Pt Ge Ge Ge Ge Pt Pt Se Se", "substrate_atoms": 48, "positions_from_the_learned_potential_A": [[2.18, 4.36, 6.93], [2.18, 2.33, 8.24], [-0.25, 4.35, 7.96], [2.17, 6.37, 8.25], [-4.1, 4.35, 7.96], [0.0, 2.18, 9.67], [0.0, 6.53, 9.67], [-4.33, 4.35, 11.17], [2.18, 6.52, 11.22], [-0.01, 4.35, 11.17], [2.18, 2.18, 11.22], [2.17, 4.35, 12.72], [-2.17, 4.35, 12.72], [2.17, 2.17, 14.26], [0.0, 4.35, 14.26], [2.17, 6.52, 14.26], [0.0, 0.0, 14.26], [-0.0, 2.17, 15.8], [-0.0, 6.52, 15.8], [0.0, 0.0, 17.33], [2.17, 6.52, 17.33], [0.0, 4.35, 17.33], [2.17, 2.17, 17.33], [2.17, 4.35, 18.87], [-2.17, 4.35, 18.87], [2.17, 2.17, 20.41], [0.0, 4.35, 20.41], [-2.17, 2.17, 20.41], [0.0, 0.0, 20.41], [0.0, 2.17, 21.95], [0.0, 6.52, 21.95], [0.0, 0.0, 23.48], [2.17, 6.52, 23.48], [0.0, 4.35, 23.48], [2.17, 2.17, 23.48], [2.17, 4.35, 25.02], [-2.17, 4.35, 25.02], [2.17, 2.17, 26.54], [0.0, 4.35, 26.54], [2.18, 6.52, 26.56], [-0.0, 8.69, 26.55], [-0.03, 2.18, 28.06], [0.02, 6.53, 28.11], [-4.28, 4.31, 29.65], [2.22, 6.36, 29.71], [-0.09, 4.35, 29.58], [2.13, 2.28, 29.59], [-2.18, 4.38, 30.94], [-2.78, 5.61, 54.51], [-1.73, 2.31, 54.51], [-0.62, 4.5, 53.68], [3.73, 4.51, 53.68], [1.55, 3.36, 53.19], [0.53, 6.68, 53.19], [-1.72, 4.53, 51.52], [-0.65, 1.25, 51.52], [1.51, 2.31, 50.89], [1.57, 6.72, 50.89], [0.39, 4.53, 50.18], [-0.65, 7.84, 50.18], [-2.8, 5.66, 48.49], [-1.78, 2.34, 48.49], [-0.57, 4.53, 47.76], [3.7, 4.44, 47.76], [1.55, 3.37, 47.08], [0.52, 6.68, 47.08], [-1.66, 4.5, 45.55], [-0.63, 1.19, 45.55], [1.52, 2.27, 44.86], [1.6, 6.71, 44.86], [0.39, 4.52, 44.14], [-0.63, 7.84, 44.14], [-2.8, 5.66, 42.47], [-1.78, 2.34, 42.47], [-0.57, 4.53, 41.74], [3.7, 4.44, 41.74], [1.55, 3.37, 41.06], [0.52, 6.68, 41.06], [-1.66, 4.5, 39.52], [-0.63, 1.19, 39.52], [1.52, 2.27, 38.84], [1.6, 6.71, 38.84], [0.39, 4.52, 38.11], [-0.63, 7.84, 38.11], [-2.81, 5.67, 36.44], [-1.78, 2.33, 36.45], [-0.57, 4.53, 35.73], [3.71, 4.46, 35.72], [1.55, 3.39, 35.07], [0.5, 6.68, 35.1], [-1.68, 4.51, 33.52], [-0.61, 1.25, 33.49], [1.56, 2.26, 32.84], [1.59, 6.72, 32.86], [0.46, 4.48, 32.13], [-0.58, 7.88, 32.13]], "relaxed_positions_A": [[2.18, 4.36, 6.93], [2.18, 2.33, 8.24], [-0.25, 4.35, 7.96], [2.17, 6.37, 8.25], [-4.1, 4.35, 7.96], [0.0, 2.18, 9.67], [0.0, 6.53, 9.67], [-4.33, 4.35, 11.17], [2.18, 6.52, 11.22], [-0.01, 4.35, 11.17], [2.18, 2.18, 11.22], [2.17, 4.35, 12.72], [-2.17, 4.35, 12.72], [2.17, 2.17, 14.26], [0.0, 4.35, 14.26], [2.17, 6.52, 14.26], [0.0, 0.0, 14.26], [0.0, 2.17, 15.8], [0.0, 6.52, 15.8], [0.0, 0.0, 17.33], [2.17, 6.52, 17.33], [0.0, 4.35, 17.33], [2.17, 2.17, 17.33], [2.17, 4.35, 18.87], [-2.17, 4.35, 18.87], [2.17, 2.17, 20.41], [0.0, 4.35, 20.41], [-2.17, 2.17, 20.41], [0.0, 0.0, 20.41], [0.0, 2.17, 21.95], [0.0, 6.52, 21.95], [0.0, 0.0, 23.48], [2.17, 6.52, 23.48], [0.0, 4.35, 23.48], [2.17, 2.17, 23.48], [2.17, 4.35, 25.02], [-2.17, 4.35, 25.02], [2.17, 2.17, 26.56], [0.0, 4.35, 26.54], [2.17, 6.52, 26.57], [-0.01, 8.69, 26.55], [-0.03, 2.17, 28.06], [0.01, 6.52, 28.11], [-4.29, 4.3, 29.63], [2.22, 6.38, 29.71], [-0.08, 4.36, 29.61], [2.12, 2.28, 29.63], [-2.19, 4.38, 30.98], [-2.76, 5.62, 54.56], [-1.71, 2.32, 54.56], [-0.6, 4.51, 53.74], [3.75, 4.52, 53.74], [1.57, 3.37, 53.24], [0.55, 6.69, 53.24], [-1.7, 4.54, 51.57], [-0.63, 1.26, 51.57], [1.53, 2.32, 50.94], [1.59, 6.73, 50.94], [0.41, 4.54, 50.23], [-0.63, 7.85, 50.23], [-2.78, 5.68, 48.54], [-1.76, 2.35, 48.55], [-0.55, 4.54, 47.82], [3.72, 4.45, 47.82], [1.57, 3.38, 47.13], [0.54, 6.69, 47.14], [-1.64, 4.51, 45.6], [-0.61, 1.21, 45.6], [1.54, 2.28, 44.92], [1.62, 6.72, 44.92], [0.41, 4.53, 44.19], [-0.61, 7.85, 44.19], [-2.78, 5.68, 42.52], [-1.76, 2.35, 42.52], [-0.55, 4.54, 41.79], [3.72, 4.45, 41.79], [1.57, 3.38, 41.11], [0.54, 6.69, 41.11], [-1.64, 4.51, 39.58], [-0.61, 1.21, 39.58], [1.54, 2.28, 38.89], [1.62, 6.72, 38.89], [0.41, 4.53, 38.17], [-0.61, 7.85, 38.17], [-2.78, 5.67, 36.5], [-1.74, 2.35, 36.5], [-0.53, 4.54, 35.77], [3.74, 4.47, 35.76], [1.59, 3.39, 35.1], [0.55, 6.69, 35.12], [-1.62, 4.54, 33.56], [-0.57, 1.26, 33.55], [1.6, 2.29, 32.87], [1.66, 6.75, 32.9], [0.5, 4.49, 32.14], [-0.5, 7.91, 32.14]], "largest_force_eV_per_A": 0.019}, "notes_on_the_results": {"warnings": ["Alone, the slab of NbRuSb has states deep in its gap, as a face that isn't fully reconstructed does. Its bare levels, the dipole and the work may therefore be far from a real surface's, and so may the line-up where the crystals hardly bond.", "The joined cell has next to no gap in r²SCAN, so the offsets depend on how the states there are filled."]}, "run_times": ["structure search with the learned potential PET-MAD and D3 (96 atoms): 130 s on 16 vCPUs (Intel Xeon).", "r²SCAN+rVV10 potentials and edges of a bulk crystal in our DFT code, 2 runs (3 to 12 atoms): 7 to 9 s each on 16 vCPUs (AMD EPYC, Intel Xeon).", "HSE06 band edges of a bulk crystal in our DFT code, 2 runs (3 to 12 atoms): 9 to 22 s each on 16 vCPUs (AMD EPYC).", "r²SCAN+rVV10 relaxation of a slab in our DFT code, 3 runs (48 to 96 atoms): 71 to 452 s each on 16 vCPUs (AMD EPYC).", "r²SCAN+rVV10 single point of a slab in our DFT code, 3 runs (48 to 96 atoms): 38 to 184 s each on 16 vCPUs (AMD EPYC)."]}